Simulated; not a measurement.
{"formula": "Pd2IrS2", "space_group": "Ibam", "property": "plasma frequency and Fermi velocity", "method": {"name": "r²SCAN", "program": "The DFT code and BoltzTraP2 26.3.1", "known_error": "In our tests on 28 metals, its plasma frequencies missed the measured ones by 13% in the median and were mostly too high, most of all in the magnets Fe and FeSn, at 1.7 and 2.6 times the measured."}, "notes": ["BoltzTraP2 interpolated the bands from 593 irreducible k-points. The sums over the Fermi surface are at 300 K, without spin–orbit coupling. The plasma frequency is Drude's, unscreened. All electrons are taken to have one mean free path λ, which isn't calculated. Correlations that make electrons heavier are left out."], "structure": {"cell": {"a": 5.858, "b": 10.057, "c": 5.328}, "sites": [["Ir", "4a", 0, 0, 0.25], ["Pd", "8j", 0.1073, 0.3798, 0], ["S", "8j", 0.2145, 0.1451, 0]], "relaxed_in": "r²SCAN", "starting_structure": "a guess, made by putting other elements into a known structure and scaling its cell"}, "values": {"plasma_frequency_eV": 3.14, "rms_fermi_velocity_1e5_m_per_s": 4.06, "resistivity_times_mean_free_path_1e-16_ohm_m2": 21.4, "lowest_plasma_frequency_eV": 3.08, "highest_plasma_frequency_eV": 3.23, "resistivity_times_mean_free_path_along_best_axis_1e-16_ohm_m2": 19.3, "resistivity_times_mean_free_path_along_worst_axis_1e-16_ohm_m2": 26.4}, "ground_state": {"method": "r²SCAN", "program": "dft", "energy_above_hull_meV_per_atom": 173, "magnetic_order": "none"}, "notes_on_the_results": {"notes": ["The plasma frequency is 3.23 eV along c, 3.11 along a and 3.08 along b, with a root mean square of 3.14. On their own k-mesh, these sums have 0.36 states per eV and atom at the Fermi level.", "The resistivity times λ is 19.3 × 10⁻¹⁶ Ω m² along c, 19.9 along a and 26.4 along b, with a harmonic mean of 21.4."]}, "run_times": {"this_property": ["r²SCAN single point with band energies, 5 runs (10 atoms, 300 k-points): from 6 s (bands at 102 k-points) to 18 s (bands at 593 k-points) on 16 vCPUs (AMD EPYC), summing to 69 s.", "BoltzTraP2, band interpolation and Boltzmann transport, 3 runs (10 atoms): from 3 s (4 bands, 102 irreducible k-points) to 5 s (5 bands, 593 irreducible k-points) on 4 vCPUs (AMD EPYC), summing to 12 s.", "Together these used 19 vCPU-minutes."]}}